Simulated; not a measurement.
{"series": "Pairs of Cd on a site of Ga with a defect on a site of N in wurtzite GaN, at the charge -1", "what_changes": "the partner", "about": "These values are gathered from the members' own records, and the series may have further members that aren't given here. A pair of members is compared in the methods that have both. The methods disagree on it if two put it in opposite orders, each by more than any stated margin, and it's otherwise too close to tell if one is within that margin. Signs are counted likewise. A percentage is null where the mean size is within the margin. Agreement between methods doesn't show that they're right.", "quantities": [{"quantity": "the relaxation volume with the Fermi level tied to the valence band's edge, in Å³", "methods_and_checks": ["Plane-wave PAW DFT, from supercells' stresses, with each method on its own lattice. Against measurements, and as a share of their mean size, HSE06 missed the volumes of 12 dopants in Si, Ge, GaAs and diamond by 20% on average, the pressure shifts of 16 levels in Si, Ge, GaAs and InP by 19%, and the traceless dipoles of 6 defects in Si and diamond by 26%, with every clear sign right. Most of those levels' shifts are largely the band's own. No other host was checked, and so no oxide or nitride."], "members": [{"member": "As on a site of N", "note": "In the search this pair lay above its separated parts at every Fermi level, so it isn't bound, and would last only while they can't move.", "HSE06": 25.2, "DD-r²SCAN": 24.9, "r²SCAN": 25.1}, {"member": "F on a site of N", "HSE06": 12.3, "DD-r²SCAN": 11.8, "r²SCAN": 11.9}, {"member": "P on a site of N", "note": "In the search this pair lay above its separated parts at every Fermi level, so it isn't bound, and would last only while they can't move.", "HSE06": 22.4, "DD-r²SCAN": 22.2, "r²SCAN": 22.3}], "agreement": {"margin": 0.7, "all methods": {"on_each_member's_sign": {"agree": 3, "disagree": 0}, "on_each_pair's_order": {"agree": 3, "disagree": 0}}, "DD-r²SCAN against HSE06": {"on_each_member's_sign": {"agree": 3, "disagree": 0}, "on_each_pair's_order": {"agree": 3, "disagree": 0}, "mean_difference": -0.333, "mean_absolute_difference_as_percent_of_the_mean_size": 1.7, "mean_absolute_difference_in_changes_between_members_as_percent_of_their_mean_size": 2.3}, "r²SCAN against HSE06": {"on_each_member's_sign": {"agree": 3, "disagree": 0}, "on_each_pair's_order": {"agree": 3, "disagree": 0}, "mean_difference": -0.2, "mean_absolute_difference_as_percent_of_the_mean_size": 1.0, "mean_absolute_difference_in_changes_between_members_as_percent_of_their_mean_size": 2.3}}}]}